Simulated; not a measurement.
{"formula": "Y8CuGe5", "space_group": "I-4", "property": "orbital make-up of the electronic states", "method": {"name": "r²SCAN, with Löwdin's projections of the states", "program": "our DFT code", "known_error": "In our tests on 61 crystals, our DFT code and VASP agreed within 0.05 eV on a centre and 1 point on a share nine times in ten, but another choice of orbitals often changes a share by 10 to 60% of itself, and typically moves a centre by 0.1 eV, or by 0.3 for an early metal's d and 0.7 for a metal's p."}, "notes": ["Our DFT code projects the states on free atoms' orbitals, made orthogonal by Löwdin's method, and our own script averages over energy, so counts and shares are approximate.", "A shell's centre is the mean energy of the middle 80% of its filled states, over all its element's atoms, and its marks are the means around their 10% and 90% points. Its count includes its share of the bonds, so a formally empty shell has one too.", "Energies are from the Fermi level, and states are counted down to −12 eV, or −17 for Y 4d, Ge 4s and Ge 4p. A shell may have gaps between its marks, so its centre is a mean and needn't be a level. Weight in a distant band can pull a mark far out, and the centre too.", "Densities of states are of both spins, and are converged to about 5%, except beside narrow peaks and in dips. Those at the Fermi level are averaged over about 0.1 eV, so beside a steep edge they take in its tail.", "The rest of the states lies in shells that aren't named, such as most elements' outer s, or in no orbital, as between the atoms. Most metals' empty p shells aren't projected on, so their neighbours' counts and shares take in part of that weight.", "The d shell of Y is wide enough to take in part of the neighbours' states, so its weight in the filled states and at the Fermi level can be too high."], "caution": "The crystal's structure or ground state is in some doubt; see the notes after the results.", "structure": {"cell": {"a": 8.78, "c": 8.906}, "sites": [["Y", "8g", 0.064, 0.3135, 0.943], ["Y", "8g", 0.0691, 0.1864, 0.3142], ["Cu", "2a", 0, 0, 0], ["Ge", "2c", 0, 0.5, 0.25], ["Ge", "8g", 0.1269, 0.2505, 0.627]], "relaxed_in": "r²SCAN", "starting_structure": "a guess, made by putting other elements into a known structure and scaling its cell"}, "values": {"filled_shells": {"Y 4d": {"electrons_per_atom": 2.0, "centre_eV": -1.96, "lower_mark_eV": -6.2, "upper_mark_eV": -0.4}, "Cu 3d": {"electrons_per_atom": 9.7, "centre_eV": -3.16, "lower_mark_eV": -3.4, "upper_mark_eV": -2.8}, "Ge 4s": {"electrons_per_atom": 1.4, "centre_eV": -8.21, "lower_mark_eV": -8.8, "upper_mark_eV": -7.0}, "Ge 4p": {"electrons_per_atom": 3.2, "centre_eV": -1.93, "lower_mark_eV": -3.4, "upper_mark_eV": -0.9}}, "states_at_the_fermi_level_per_eV_per_atom": 0.43, "mean_states_per_eV_per_atom_in_ranges_from_the_fermi_level": {"−1.5 to 0 eV": 0.63, "−0.3 to 0 eV": 0.42, "0 to 0.3 eV": 0.49, "0 to 1.5 eV": 0.68}, "shares_at_the_fermi_level_percent": {"Y 4d": 75, "Ge 4p": 9, "Ge 4s": 1, "Cu 3d": 1, "the rest": 14}, "states_at_the_fermi_level_per_eV_per_atom_of_its_element": {"Y 4d": 0.56, "Cu 3d": 0.041, "Ge 4s": 0.011, "Ge 4p": 0.11}}, "ground_state": {"method": "r²SCAN", "program": "our DFT code", "energy_above_hull_meV_per_atom": 61, "magnetic_order": "ferromagnetic", "kind_of_order_is_decided_in_this_method": false}, "notes_on_the_results": {"notes": ["Within 1.5 eV of the Fermi level the density of states, per eV and atom and averaged over about 0.1 eV, is highest (1.01) at +0.70 eV. It stays above half of that from +0.38 to +1.43 eV. Within 1.5 eV of the Fermi level it is lowest (0.22) at −0.55 eV.", "The remaining notes are on the crystal's structure and ground state.", "The magnetic order is undecided, since no order with opposed spins was tried. DFT often gives a metal weak moments that the real one lacks, so this one's may not be real."]}, "run_times": {"this_property": ["Our DFT code, r²SCAN single point with density of states (14 atoms, 6×6×6 k-mesh, 11×11×11 k-mesh for the density of states, spin-polarised): 3.7 min on 16 vCPUs (AMD EPYC)."]}}